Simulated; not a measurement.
{"formula": "YMg4Ag", "space_group": "P-62m", "property": "orbital make-up of the electronic states", "method": {"name": "r²SCAN, with Löwdin's projections of the states", "program": "our DFT code", "known_error": "In our tests on 61 crystals, our DFT code and VASP agreed within 0.05 eV on a centre and 1 point on a share nine times in ten, but another choice of orbitals often changes a share by 10 to 60% of itself, and typically moves a centre by 0.1 eV, or by 0.3 for an early metal's d and 0.7 for a metal's p."}, "notes": ["Our DFT code projects the states on free atoms' orbitals, made orthogonal by Löwdin's method, and our own script averages over energy, so counts and shares are approximate.", "A shell's centre is the mean energy of the middle 80% of its filled states, over all its element's atoms, and its marks are the means around their 10% and 90% points. Its count includes its share of the bonds, so a formally empty shell has one too.", "Energies are from the Fermi level, and states are counted down to −12 eV, or −17 for Y 4d. A shell may have gaps between its marks, so its centre is a mean and needn't be a level. Weight in a distant band can pull a mark far out, and the centre too.", "Densities of states are of both spins, and are converged to about 5%, except beside narrow peaks and in dips. Those at the Fermi level are averaged over about 0.1 eV, so beside a steep edge they take in its tail.", "The d shell of Y is wide enough to take in part of the neighbours' states, so its weight in the filled states and at the Fermi level can be too high."], "caution": "Some of these results are doubtful; see the notes after them.", "structure": {"cell": {"a": 10.151, "c": 4.598}, "sites": [["Y", "3f", 0.4021, 0, 0], ["Mg", "3f", 0.7359, 0, 0], ["Mg", "3g", 0.1708, 0, 0.5], ["Mg", "6k", 0.1786, 0.6991, 0.5], ["Ag", "1a", 0, 0, 0], ["Ag", "2c", "1/3", "2/3", 0]], "relaxed_in": "r²SCAN", "starting_structure": "a guess, made by putting other elements into another crystal's structure, and relaxing or resizing it with learned potentials"}, "values": {"filled_shells": {"Y 4d": {"electrons_per_atom": 2.7, "centre_eV": -1.24, "lower_mark_eV": -3.9, "upper_mark_eV": -0.1}, "Ag 4d": {"electrons_per_atom": 9.8, "centre_eV": -5.42, "lower_mark_eV": -5.6, "upper_mark_eV": -5.1}}, "states_at_the_fermi_level_per_eV_per_atom": 0.63, "mean_states_per_eV_per_atom_in_ranges_from_the_fermi_level": {"−1.5 to 0 eV": 0.51, "−0.3 to 0 eV": 0.64, "0 to 0.3 eV": 0.5, "0 to 1.5 eV": 0.45}, "shares_at_the_fermi_level_percent": {"Y 4d": 48, "Ag 4d": 1, "the rest": 50}, "states_at_the_fermi_level_per_eV_per_atom_of_its_element": {"Y 4d": 1.82, "Ag 4d": 0.043}}, "ground_state": {"method": "r²SCAN", "program": "our DFT code", "energy_above_hull_meV_per_atom": 0, "magnetic_order": "none"}, "notes_on_the_results": {"notes": ["Within 1.5 eV of the Fermi level the density of states, per eV and atom and averaged over about 0.1 eV, is highest (0.65) at −0.10 eV. Within 1.5 eV of the Fermi level it is lowest (0.36) at +0.40 eV.", "The rest of the states lies in shells that aren't named, such as most elements' outer s, or in no orbital, as between the atoms. At the Fermi level it is so large that the named shells are a poor description. Most metals' empty p shells aren't projected on, so their neighbours' counts and shares take in part of that weight."]}, "run_times": {"this_property": ["Our DFT code, r²SCAN single point with density of states (18 atoms, 128 k-points, 896-point k-mesh for the density of states): 61 s on 16 vCPUs (AMD EPYC)."]}}